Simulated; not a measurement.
{"reaction": "HfCp2Cl2 + cyclo[OSiH2OSiH2] → Hf(OSiH2OSiH2Cl)Cp2Cl", "site": "cyclo[OSiH2OSiH2] stands for a siloxane ring of two Si. The surface is silica.", "what": "Exchange, which opens the ring. It breaks Hf–Cl and Si–O, and makes Hf–O and Si–Cl.", "abbreviations": {"Cp": "cyclopentadienyl, C5H5"}, "about": "In area-selective deposition, unwanted growth often starts at a few sites or flaws of the surface that should stay bare. This is one first reaction at such a site, of a precursor, a fragment of one, an inhibitor, a co-reactant or a by-product. The second reactant is a small molecule that stands for one site of a surface, and its other groups only cap the bonds that would go on into the solid. It's free in the gas, so it lacks the solid's stiffness, crowding and neighbouring sites, and a cap that bends round and binds can set a value or a trend. Each molecule is taken as a monomer, though some dimerise, as many of Al's do. The entropies and rates are those of two free molecules, so they don't give a chance of sticking to a surface. The reaction was listed by rule, so the same pair may react faster in another way, and its molecules may never have been made. A complex may be held by a cap, and needn't be the lowest. Formulas show which atoms were joined at the start, and no multiple bonds.", "method": {"program": "PySCF 2.15.1, in Gaussian basis sets with density fitting. Elements beyond Kr have scalar-relativistic core potentials, and lighter ones no relativity.", "search": "The learned potential OrbMol-v2 searched each molecule's shapes, conformers and spins. It sought the path from random guesses with the bonds half made, and by drawing the free molecules together, and followed each saddle down on both sides. Isomers of one complex are taken to interconvert freely.", "structures": "The lowest few forms of each molecule and the lowest path's saddles were relaxed in ωB97X-D3(BJ), in def2-TZVP with def2-SVP on C and H. So were that path's intermediates, and the reactants' complex and the deepest one where the potential binds them by over 34 kJ/mol, in one whole spin. That functional also gave the harmonic vibrations (by finite differences), the dipoles, the Mayer bond orders and the Hirshfeld charges, whose free atoms are spherical, spin-restricted Hartree–Fock ones.", "energies": "Single points on those structures in def2-TZVPD, with no counterpoise correction. ωB97M-V is the main method, and each molecule has the spin that is lowest in it. Open shells are unrestricted, and so is a singlet saddle, pair's complex or molecule with a partly filled d shell, where ωB97X-D3(BJ) finds that lower. Those states were tested for stability only in that functional, from which the others start. The d⁰ molecules of Cr, Ru and Os were tested too, unless a doubt says otherwise, but are taken as open shells only where all four functionals prefer that by 8 kJ/mol or more, since exact exchange favours it. Other singlet molecules are restricted and untested. r²SCAN has no exact exchange, and usually puts barriers too low. Spin–orbit coupling is left out, but for the levels of free O, OH and halogen atoms, which are from separate first-order PBE0 runs in our DFT code.", "thermal_terms": "Ideal gases at 1 bar, of rigid rotors with unscaled harmonic vibrations, each in one conformer. The entropy of modes under about 100 cm⁻¹ is damped by Grimme's formula. All the methods share these terms.", "rates": "Transition-state theory from the free reactants over each saddle, with Eckart's tunnelling. That is in series with their meeting, as hard spheres 5 Å across, and with the products' parting, by detailed balance with such a meeting (or for a single product, with its falling apart at kT/h). They're forward rates, in the limit of high pressure, with any complex in a steady state. An error of 10 kJ/mol changes one eightfold at 300 °C. The shared entropies' error can be tenfold too, and isn't in the spread."}, "known_errors": ["Against measurements on small molecules, ωB97M-V missed three of our five marks. Its reaction enthalpies are off by 7 kJ/mol on average (8%) in 27 cases with no transition metal, which passed, and by 20 (24%) in 14 with one, which missed. Its 16 rates of abstraction are off threefold on average, which passed. Its 12 other rates are off twentyfold, and their changes between like cases by 106%, which missed. The worst are its only two of transition metals: Ti(NMe2)4 with NH3 is ten million times too slow, for no known reason, and Fe(CO)4 with H2, which changes spin, 20,000 times too fast. Its 20 activation energies are off by 7 kJ/mol (42%), which missed. In that order CCSD(T), which lacks that Ti case, is off by 6%, 16%, elevenfold, eightfold and 21%. Four more cases have no calculated rate. Nearly all the rates are of silanes and germanes, and none is of Mo, W, Ru, Rh or Ir, nor of an exchange between centres, a silylation, an addition to an oxo or a transfer of O.", "In 47 random cases with a rate, most of them small, a separate search from other random starts gave one over ten times higher in 1 (2%), by 300,000 times, and over ten times lower in 2.", "DFT refines only the potential's lowest saddle for a stage, unless that fails. ", "No site's model was checked against a measurement on a surface. So a small difference between two sites may be chance."], "molecules": {"HfCp2Cl2": {"spin": "singlet", "reacting_bonds": ["Hf–Cl 2.41 Å, order 1.03"], "charges_e": ["Hf +0.51"], "dipole_D": 4.73, "symmetry_number": 2}, "cyclo[OSiH2OSiH2]": {"spin": "singlet", "reacting_bonds": ["Si–O 1.68 Å, order 1.06"], "charges_e": ["Si +0.50"], "dipole_D": 0.0, "symmetry_number": 4}, "Hf(OSiH2OSiH2Cl)Cp2Cl": {"spin": "singlet", "reacting_bonds": ["Hf–O 1.99 Å, order 0.90", "Si–Cl 2.07 Å, order 1.08"], "charges_e": ["Hf +0.58", "Si +0.43"], "dipole_D": 2.82, "symmetry_number": 1}}, "the_parted_bond_in_the_product": "Hf–Cl 4.49 Å, order 0.00", "reaction_enthalpy_at_298_K_kJ_mol": {"ωB97M-V": -121.2, "PW6B95-D3(BJ)": -116.3, "PBE0-D3(BJ)": -119.8, "r²SCAN-D4": -121.0, "range": "4.9 kJ/mol, 4% of their mean size", "signs": "agree"}, "of_which_zero_point_kJ_mol": 3.0, "reaction_entropy_at_298_K_J_mol_K": -152.8, "ωB97M-V_reaction_free_energy_at_1_bar_kJ_mol": {"100 °C": -62.7, "200 °C": -45.4, "300 °C": -28.0, "400 °C": -10.6}, "paths": [{"whole_spin": "singlet", "tries": 256, "path": "The lowest found. A lower one may exist.", "stages": [{"imaginary_mode_cm-1": "103i", "enthalpy_over_the_free_reactants_at_298_K_kJ_mol": {"ωB97M-V": -23.8, "PW6B95-D3(BJ)": -28.6, "PBE0-D3(BJ)": -20.7, "r²SCAN-D4": -17.5, "range": "11.1 kJ/mol, 49% of their mean size", "signs": "agree"}, "of_which_zero_point_kJ_mol": 4.7, "entropy_at_298_K_J_mol_K": -185.5, "parting": ["Hf–Cl 2.95 Å, order 0.39", "Si–O 1.96 Å, order 0.54"], "forming": ["Hf–O 2.09 Å, order 0.55", "Si–Cl 2.21 Å, order 0.80"], "charge_on_the_first_reactants_atoms_e": 0.21, "structure_Å": "Hf 0.00 0.00 0.00; C -0.44 -2.44 0.29; H -0.65 -3.01 -0.61; C 0.84 -2.21 0.84; H 1.79 -2.56 0.43; C 0.68 -1.39 1.99; H 1.48 -1.01 2.62; C -0.70 -1.12 2.14; H -1.14 -0.53 2.95; C -1.40 -1.74 1.07; H -2.47 -1.72 0.90; C -2.01 1.49 -0.09; H -2.98 1.05 -0.34; C -1.07 2.02 -1.03; H -1.19 2.03 -2.11; C 0.04 2.50 -0.30; H 0.94 2.93 -0.72; C -0.20 2.26 1.08; H 0.49 2.49 1.89; C -1.48 1.67 1.20; H -1.97 1.40 2.13; Cl -1.86 -0.89 -2.11; Cl 2.39 0.59 0.31; O 1.07 -0.38 -4.17; Si -0.11 -1.31 -3.40; H 0.32 -2.67 -3.00; H -1.02 -1.47 -4.57; O 0.78 -0.50 -1.87; Si 1.91 0.20 -2.88; H 3.26 -0.37 -2.75; H 1.91 1.67 -2.81"}], "lowest_complexes_found": [{"what": "the reactants' complex", "enthalpy_over_the_free_reactants_at_298_K_kJ_mol": {"ωB97M-V": -54.4, "PW6B95-D3(BJ)": -58.5, "PBE0-D3(BJ)": -50.0, "r²SCAN-D4": -43.3, "range": "15.2 kJ/mol, 29% of their mean size", "signs": "agree"}, "entropy_at_298_K_J_mol_K": -174.3, "parting": ["Hf–Cl 2.60 Å, order 0.72", "Si–O 1.72 Å, order 0.82"], "forming": ["Hf–O 2.18 Å, order 0.39", "Si–Cl 2.74 Å, order 0.27"], "other_bonds_between_the_two": ["Cl–Si 2.75 Å, order 0.26"], "charge_on_the_first_reactants_atoms_e": 0.1}]}], "rates": {"°C": [100, 200, 300, 400], "log10_rate_constant_cm3_per_molecule_and_s": {"ωB97M-V": [-12.8, -13.4, -13.8, -14.0], "PW6B95-D3(BJ)": [-12.2, -12.9, -13.3, -13.6], "PBE0-D3(BJ)": [-13.3, -13.8, -14.1, -14.2], "r²SCAN-D4": [-13.7, -14.1, -14.4, -14.5], "range": [1.5, 1.2, 1.1, 0.9]}, "ωB97M-V_log10_chance_per_collision": [-3.3, -3.9, -4.3, -4.5], "ωB97M-V_limited_at_300_°C_by": "a saddle", "ωB97M-V_tunnelling_factor_at_the_highest_saddle": [1.0, 1.0, 1.0, 1.0]}, "doubts": ["Some of these results are doubtful; see the notes after them."], "notes_on_the_results": {"doubts": ["Its highest saddle lies below the free reactants in electronic energy, where transition-state theory overstates the rate. No barrier was sought on the way into the complex before it."]}, "run_times": ["search over shapes, conformers and spins, with the learned potential OrbMol-v2, 2 runs (8 to 23 atoms): 16 to 182 s each on 4 vCPUs (AMD EPYC).", "ωB97X-D3(BJ) relaxations and vibrations, and single points in four functionals, in PySCF (23 atoms): 2,091 s on 16 vCPUs (AMD EPYC).", "ωB97X-D3(BJ) relaxations and vibrations, and single points in four functionals, in PySCF (8 atoms): 87 s on 8 vCPUs (AMD EPYC).", "search over shapes, conformers and spins, with the learned potential OrbMol-v2 (31 atoms): 325 s on 16 vCPUs (AMD EPYC).", "ωB97X-D3(BJ) relaxations and vibrations, and single points in four functionals, in PySCF (31 atoms): 7,356 s on 32 vCPUs (AMD EPYC).", "search for a reaction's path, with the learned potential OrbMol-v2, 2 runs (31 atoms): 1,895 to 3,169 s each on 16 vCPUs (AMD EPYC, Intel Xeon).", "ωB97X-D3(BJ) saddle search and vibrations, and single points in four functionals, in PySCF (31 atoms): 4,997 s on 32 vCPUs (AMD EPYC).", "ωB97X-D3(BJ) relaxation of a complex, its vibrations, and single points in four functionals, in PySCF (31 atoms): 6,449 s on 32 vCPUs (Intel Xeon)."]}